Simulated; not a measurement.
{"series": "OH replaced by X (1.5 per nm², or 2/3 for each (1×1) cell of the unreconstructed face), on hydroxylated monoclinic HfO₂(-111), with 2.3 terminal OH and 2.3 bridging OH per nm²", "what_changes": "the halogen X", "about": "These values are gathered from the members' own records, and the series may have further members that aren't given here. A pair of members is compared in the methods that have both. The methods disagree on it if two put it in opposite orders, each by more than any stated margin, and it's otherwise too close to tell if one is within that margin. Signs are counted likewise. A percentage is null where the mean size is within the margin. Agreement between methods doesn't show that they're right.", "quantities": [{"quantity": "the mean energy of OH(surface) + HX(g) → X(surface) + H₂O(g), in eV", "methods_and_checks": ["r²SCAN+rVV10, on the lowest structures that a search on learned potentials and DFT's relaxations found. A mean or a change counts from the starting surface. RPBE, rev-vdW-DF2 and HSE06 are single points on the r²SCAN+rVV10 structures and lattice, and of those only rev-vdW-DF2 has dispersion. The cell keeps the untreated lattice, so a modified layer can be strained. Energies have no zero-point, thermal or spin–orbit terms, and none is a barrier. These values haven't been checked against measurements."], "members": [{"member": "F", "note": "The added atoms lie on the surface, and break none of its back bonds.", "r²SCAN+rVV10": -0.58, "RPBE": -0.6, "rev-vdW-DF2": -0.53, "HSE06": -0.58}, {"member": "Cl", "note": "The added atoms lie on the surface, and break none of its back bonds.", "r²SCAN+rVV10": -0.55, "RPBE": -0.35, "rev-vdW-DF2": -0.46, "HSE06": -0.48}, {"member": "Br", "note": "The added atoms lie on the surface, and break none of its back bonds.", "r²SCAN+rVV10": -0.65, "RPBE": -0.4, "rev-vdW-DF2": -0.54, "HSE06": -0.57}], "agreement": {"margin": 0.03, "all methods": {"on_each_member's_sign": {"agree": 3, "disagree": 0}, "on_each_pair's_order": {"agree": 1, "disagree": 1, "too_close_to_tell": 1}}, "RPBE against r²SCAN+rVV10": {"on_each_member's_sign": {"agree": 3, "disagree": 0}, "on_each_pair's_order": {"agree": 1, "disagree": 1, "too_close_to_tell": 1}, "mean_difference": 0.143, "mean_absolute_difference_as_percent_of_the_mean_size": 26.4, "mean_absolute_difference_in_changes_between_members_as_percent_of_their_mean_size": 270.0}, "rev-vdW-DF2 against r²SCAN+rVV10": {"on_each_member's_sign": {"agree": 3, "disagree": 0}, "on_each_pair's_order": {"agree": 1, "disagree": 0, "too_close_to_tell": 2}, "mean_difference": 0.0833, "mean_absolute_difference_as_percent_of_the_mean_size": 14.0, "mean_absolute_difference_in_changes_between_members_as_percent_of_their_mean_size": 60.0}, "HSE06 against r²SCAN+rVV10": {"on_each_member's_sign": {"agree": 3, "disagree": 0}, "on_each_pair's_order": {"agree": 1, "disagree": 0, "too_close_to_tell": 2}, "mean_difference": 0.05, "mean_absolute_difference_as_percent_of_the_mean_size": 8.4, "mean_absolute_difference_in_changes_between_members_as_percent_of_their_mean_size": 80.0}}}, {"quantity": "the rise of the vacuum level over the slab's inside, in eV", "methods_and_checks": ["r²SCAN+rVV10, on the lowest structures that a search on learned potentials and DFT's relaxations found. A mean or a change counts from the starting surface. RPBE, rev-vdW-DF2 and HSE06 are single points on the r²SCAN+rVV10 structures and lattice, and of those only rev-vdW-DF2 has dispersion. The cell keeps the untreated lattice, so a modified layer can be strained. Energies have no zero-point, thermal or spin–orbit terms, and none is a barrier. These values haven't been checked against measurements."], "members": [{"member": "F", "r²SCAN+rVV10": 0.17, "RPBE": 0.15, "rev-vdW-DF2": 0.17, "HSE06": 0.16}, {"member": "Cl", "r²SCAN+rVV10": 0.09, "RPBE": 0.11, "rev-vdW-DF2": 0.09, "HSE06": 0.07}, {"member": "Br", "r²SCAN+rVV10": 0.22, "RPBE": 0.23, "rev-vdW-DF2": 0.2, "HSE06": 0.2}], "agreement": {"margin": 0.03, "all methods": {"on_each_member's_sign": {"agree": 3, "disagree": 0}, "on_each_pair's_order": {"agree": 2, "disagree": 0, "too_close_to_tell": 1}}, "RPBE against r²SCAN+rVV10": {"on_each_member's_sign": {"agree": 3, "disagree": 0}, "on_each_pair's_order": {"agree": 3, "disagree": 0}, "mean_difference": 0.00333, "mean_absolute_difference_as_percent_of_the_mean_size": 10.4, "mean_absolute_difference_in_changes_between_members_as_percent_of_their_mean_size": 30.8}, "rev-vdW-DF2 against r²SCAN+rVV10": {"on_each_member's_sign": {"agree": 3, "disagree": 0}, "on_each_pair's_order": {"agree": 2, "disagree": 0, "too_close_to_tell": 1}, "mean_difference": -0.00667, "mean_absolute_difference_as_percent_of_the_mean_size": 4.2, "mean_absolute_difference_in_changes_between_members_as_percent_of_their_mean_size": 15.4}, "HSE06 against r²SCAN+rVV10": {"on_each_member's_sign": {"agree": 3, "disagree": 0}, "on_each_pair's_order": {"agree": 3, "disagree": 0}, "mean_difference": -0.0167, "mean_absolute_difference_as_percent_of_the_mean_size": 10.4, "mean_absolute_difference_in_changes_between_members_as_percent_of_their_mean_size": 7.7}}}]}